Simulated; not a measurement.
{"series": "Reactions of Co(CO)3 in the gas: oxidative addition", "what_changes": "the other molecule", "about": "These values are gathered from the members' own records, and the series may have further members that aren't given here. A pair of members is compared in the methods that have both. The methods disagree on it if two put it in opposite orders, each by more than any stated margin, and it's otherwise too close to tell if one is within that margin. Signs are counted likewise. A percentage is null where the mean size is within the margin. Agreement between methods doesn't show that they're right.", "quantities": [{"quantity": "the reaction's enthalpy at 298 K, in kJ/mol", "methods_and_checks": ["Single points in def2-TZVPD in PySCF, on ωB97X-D3(BJ) structures (or in a few cases ωB97X-V's) that the learned potential OrbMol-v2 proposed, with harmonic thermal terms. Each is one reaction of free molecules in the gas, which was listed by rule, and the pair may react faster in another way. Against measurements on small molecules, ωB97M-V missed three of our five marks. Its reaction enthalpies are off by 7 kJ/mol on average (8%) in 27 cases with no transition metal, which passed, and by 20 (24%) in 14 with one, which missed. Its 16 rates of abstraction are off threefold on average, which passed. Its 12 other rates are off twentyfold, and their changes between like cases by 106%, which missed. The worst are its only two of transition metals: Ti(NMe2)4 with NH3 is ten million times too slow, for no known reason, and Fe(CO)4 with H2, which changes spin, 20,000 times too fast. Its 20 activation energies are off by 7 kJ/mol (42%), which missed. In that order CCSD(T), which lacks that Ti case, is off by 6%, 16%, elevenfold, eightfold and 21%. Four more cases have no calculated rate. Nearly all the rates are of silanes and germanes, and none is of Mo, W, Ru, Rh or Ir, nor of an exchange between centres, a silylation, an addition to an oxo or a transfer of O."], "members": [{"note": "Its own record has doubts.", "ωB97M-V": -87.3, "PW6B95-D3(BJ)": -79.8, "PBE0-D3(BJ)": -78.5, "r²SCAN-D4": -88.7}, {"note": "Its own record has doubts.", "ωB97M-V": 28.6, "PW6B95-D3(BJ)": 41.2, "PBE0-D3(BJ)": 42.8, "r²SCAN-D4": 11.7}, {"note": "Its own record has doubts.", "ωB97M-V": 76.9, "PW6B95-D3(BJ)": 90.1, "PBE0-D3(BJ)": 81.2, "r²SCAN-D4": 61.6}, {"note": "Its own record has doubts.", "ωB97M-V": -299.4, "PW6B95-D3(BJ)": -281.7, "PBE0-D3(BJ)": -268.1, "r²SCAN-D4": -261.2}, {"note": "Its own record has doubts.", "ωB97M-V": 7.3, "PW6B95-D3(BJ)": 23.0, "PBE0-D3(BJ)": 14.1, "r²SCAN-D4": 4.3}, {"note": "Its own record has doubts.", "ωB97M-V": 35.0, "PW6B95-D3(BJ)": 47.1, "PBE0-D3(BJ)": 48.9, "r²SCAN-D4": 18.5}, {"note": "Its own record has doubts.", "ωB97M-V": -91.5, "PW6B95-D3(BJ)": -78.9, "PBE0-D3(BJ)": -77.1, "r²SCAN-D4": -83.9}, {"note": "Its own record has doubts.", "ωB97M-V": -70.7, "PW6B95-D3(BJ)": -56.4, "PBE0-D3(BJ)": -53.2, "r²SCAN-D4": -61.3}, {"note": "Its own record has doubts.", "ωB97M-V": -104.6, "PW6B95-D3(BJ)": -95.6, "PBE0-D3(BJ)": -96.2, "r²SCAN-D4": -103.3}, {"note": "Its own record has doubts.", "ωB97M-V": -65.1, "PW6B95-D3(BJ)": -57.2, "PBE0-D3(BJ)": -51.3, "r²SCAN-D4": -91.6}, {"note": "Its own record has doubts.", "ωB97M-V": 46.9, "PW6B95-D3(BJ)": 56.0, "PBE0-D3(BJ)": 50.7, "r²SCAN-D4": 15.0}, {"note": "Its own record has doubts.", "ωB97M-V": -73.7, "PW6B95-D3(BJ)": -64.5, "PBE0-D3(BJ)": -72.3, "r²SCAN-D4": -88.4}, {"note": "Its own record has doubts.", "ωB97M-V": -37.7, "PW6B95-D3(BJ)": -31.8, "PBE0-D3(BJ)": -34.2, "r²SCAN-D4": -44.4}, {"note": "Its own record has doubts.", "ωB97M-V": -62.4, "PW6B95-D3(BJ)": -52.4, "PBE0-D3(BJ)": -63.2, "r²SCAN-D4": -76.7}, {"note": "Its own record has doubts.", "ωB97M-V": -47.8, "PW6B95-D3(BJ)": -42.3, "PBE0-D3(BJ)": -54.1, "r²SCAN-D4": -69.2}]}, {"quantity": "the enthalpy of the fastest path's highest saddle over the free reactants at 298 K, in kJ/mol", "methods_and_checks": ["Single points in def2-TZVPD in PySCF, on ωB97X-D3(BJ) structures (or in a few cases ωB97X-V's) that the learned potential OrbMol-v2 proposed, with harmonic thermal terms. Each is one reaction of free molecules in the gas, which was listed by rule, and the pair may react faster in another way. Against measurements on small molecules, ωB97M-V missed three of our five marks. Its reaction enthalpies are off by 7 kJ/mol on average (8%) in 27 cases with no transition metal, which passed, and by 20 (24%) in 14 with one, which missed. Its 16 rates of abstraction are off threefold on average, which passed. Its 12 other rates are off twentyfold, and their changes between like cases by 106%, which missed. The worst are its only two of transition metals: Ti(NMe2)4 with NH3 is ten million times too slow, for no known reason, and Fe(CO)4 with H2, which changes spin, 20,000 times too fast. Its 20 activation energies are off by 7 kJ/mol (42%), which missed. In that order CCSD(T), which lacks that Ti case, is off by 6%, 16%, elevenfold, eightfold and 21%. Four more cases have no calculated rate. Nearly all the rates are of silanes and germanes, and none is of Mo, W, Ru, Rh or Ir, nor of an exchange between centres, a silylation, an addition to an oxo or a transfer of O."], "members": [{"member": "Co(CO)3 + CH3CH2I → Co(C2H5)I(CO)3", "note": "Its own record has doubts.", "ωB97M-V": 63.6, "PW6B95-D3(BJ)": 52.9, "PBE0-D3(BJ)": 51.0, "r²SCAN-D4": 14.8}, {"member": "Co(CO)3 + CH3OH → CoH(CH3O)(CO)3", "note": "Its own record has doubts.", "ωB97M-V": 94.0, "PW6B95-D3(BJ)": 102.3, "PBE0-D3(BJ)": 96.9, "r²SCAN-D4": 63.2}, {"member": "Co(CO)3 + CH4 → CoH(CH3)(CO)3", "note": "Its own record has doubts.", "ωB97M-V": 84.5, "PW6B95-D3(BJ)": 96.5, "PBE0-D3(BJ)": 85.1, "r²SCAN-D4": 64.2}, {"member": "Co(CO)3 + H2 → CoH2(CO)3", "note": "Its own record has doubts.", "ωB97M-V": 29.3, "PW6B95-D3(BJ)": 44.0, "PBE0-D3(BJ)": 32.4, "r²SCAN-D4": 14.0}, {"member": "Co(CO)3 + H2O → CoH(OH)(CO)3", "note": "Its own record has doubts.", "ωB97M-V": 98.4, "PW6B95-D3(BJ)": 106.3, "PBE0-D3(BJ)": 101.7, "r²SCAN-D4": 69.2}, {"member": "Co(CO)3 + HCl → CoHCl(CO)3", "note": "Its own record has doubts.", "ωB97M-V": -5.5, "PW6B95-D3(BJ)": -4.7, "PBE0-D3(BJ)": -9.9, "r²SCAN-D4": -26.9}, {"member": "Co(CO)3 + HI → CoHI(CO)3", "note": "Its own record has doubts.", "ωB97M-V": -22.4, "PW6B95-D3(BJ)": -25.1, "PBE0-D3(BJ)": -27.0, "r²SCAN-D4": -33.4}, {"member": "Co(CO)3 + N2H4 → Co(NH2)2(CO)3", "note": "Its own record has doubts.", "ωB97M-V": 100.7, "PW6B95-D3(BJ)": 93.5, "PBE0-D3(BJ)": 89.4, "r²SCAN-D4": 24.2}, {"member": "Co(CO)3 + NH3 → CoH(NH2)(CO)3", "note": "Its own record has doubts.", "ωB97M-V": 91.3, "PW6B95-D3(BJ)": 98.9, "PBE0-D3(BJ)": 90.3, "r²SCAN-D4": 58.1}, {"member": "Co(CO)3 + Si2H6 → Co(SiH3)2(CO)3", "note": "Its own record has doubts.", "ωB97M-V": -23.0, "PW6B95-D3(BJ)": -25.1, "PBE0-D3(BJ)": -28.7, "r²SCAN-D4": -46.7}, {"member": "Co(CO)3 + SiH2Cl2 → Co(SiH2Cl)Cl(CO)3", "note": "Its own record has doubts.", "ωB97M-V": 4.0, "PW6B95-D3(BJ)": 3.7, "PBE0-D3(BJ)": -0.8, "r²SCAN-D4": -13.4}], "agreement": {"margin": 4.0, "all methods": {"on_each_member's_sign": {"agree": 10, "disagree": 0, "too_close_to_tell": 1}, "on_each_pair's_order": {"agree": 45, "disagree": 4, "too_close_to_tell": 6}}, "PW6B95-D3(BJ) against ωB97M-V": {"on_each_member's_sign": {"agree": 10, "disagree": 0, "too_close_to_tell": 1}, "on_each_pair's_order": {"agree": 47, "disagree": 2, "too_close_to_tell": 6}, "mean_difference": 2.57, "mean_absolute_difference_as_percent_of_the_mean_size": 12.0, "mean_absolute_difference_in_changes_between_members_as_percent_of_their_mean_size": 16.2}, "PBE0-D3(BJ) against ωB97M-V": {"on_each_member's_sign": {"agree": 10, "disagree": 0, "too_close_to_tell": 1}, "on_each_pair's_order": {"agree": 50, "disagree": 1, "too_close_to_tell": 4}, "mean_difference": -3.14, "mean_absolute_difference_as_percent_of_the_mean_size": 8.8, "mean_absolute_difference_in_changes_between_members_as_percent_of_their_mean_size": 10.9}, "r²SCAN-D4 against ωB97M-V": {"on_each_member's_sign": {"agree": 10, "disagree": 0, "too_close_to_tell": 1}, "on_each_pair's_order": {"agree": 46, "disagree": 4, "too_close_to_tell": 5}, "mean_difference": -29.8, "mean_absolute_difference_as_percent_of_the_mean_size": 53.1, "mean_absolute_difference_in_changes_between_members_as_percent_of_their_mean_size": 33.0}}}]}